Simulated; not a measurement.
{"series": "Adsorption of the compounds M(NMe2)4 on α-cristobalite SiO₂(101) with 2.4 OSiMe₃ and 2.4 OH per nm²", "what_changes": "the central atom M", "about": "These values are gathered from the members' own records, and the series may have further members that aren't given here. A pair of members is compared in the methods that have both. The methods disagree on it if two put it in opposite orders, each by more than any stated margin, and it's otherwise too close to tell if one is within that margin. Signs are counted likewise. A percentage is null where the mean size is within the margin. Agreement between methods doesn't show that they're right.", "quantities": [{"quantity": "adsorption energy, in eV", "methods_and_checks": ["Plane-wave PAW DFT, with one adsorbate in a periodic slab's cell. A learned potential proposed the poses, r²SCAN+rVV10 relaxed the best, and the other functionals took its lowest structure, which they relaxed again on metals and left as it was elsewhere, so another form may be lower in them. Each value is for the lowest structure found in which the adsorbate stays whole, counted from the clean slab and the free adsorbate, and is negative for binding. A member that reacted in every start, or in effect in its lowest structure, is missing. Reactions weren't searched for and no barrier was calculated, so a member with no remark on a lower product may be only metastable too. Members can also differ in their cell, as each one's coverage shows, and unlike surfaces in their slab's thickness and in how fully they're ended."], "members": [{"member": "Zr(NMe2)4", "note": "0.6 per nm²; no bond to the surface, reaching below the outermost atoms; its class is unchecked against measurements", "r²SCAN+rVV10": -0.85, "rev-vdW-DF2": -0.72, "RPBE-D3": -0.89, "HSE06-D3": -0.88, "ωB97M-V": -0.97}, {"member": "Mo(NMe2)4", "note": "0.6 per nm²; no bond to the surface, reaching below the outermost atoms; its class is unchecked against measurements", "r²SCAN+rVV10": -0.62, "rev-vdW-DF2": -0.55, "RPBE-D3": -0.66, "HSE06-D3": -0.71, "ωB97M-V": -0.71}, {"member": "Sn(NMe2)4", "note": "0.6 per nm²; hydrogen-bonded, reaching below the outermost atoms; the search also met a lower product of a reaction, at -1.45 eV in r²SCAN+rVV10; its class is unchecked against measurements", "r²SCAN+rVV10": -0.85, "rev-vdW-DF2": -0.67, "RPBE-D3": -0.69, "HSE06-D3": -0.81, "ωB97M-V": -0.97}], "agreement": {"margin": 0.05, "all methods": {"on_each_member's_sign": {"agree": 3, "disagree": 0}, "on_each_pair's_order": {"agree": 1, "disagree": 0, "too_close_to_tell": 2}}, "rev-vdW-DF2 against r²SCAN+rVV10": {"on_each_member's_sign": {"agree": 3, "disagree": 0}, "on_each_pair's_order": {"agree": 2, "disagree": 0, "too_close_to_tell": 1}, "mean_difference": 0.127, "mean_absolute_difference_as_percent_of_the_mean_size": 16.4, "mean_absolute_difference_in_changes_between_members_as_percent_of_their_mean_size": 47.8}, "RPBE-D3 against r²SCAN+rVV10": {"on_each_member's_sign": {"agree": 3, "disagree": 0}, "on_each_pair's_order": {"agree": 1, "disagree": 0, "too_close_to_tell": 2}, "mean_difference": 0.0267, "mean_absolute_difference_as_percent_of_the_mean_size": 10.3, "mean_absolute_difference_in_changes_between_members_as_percent_of_their_mean_size": 87.0}, "HSE06-D3 against r²SCAN+rVV10": {"on_each_member's_sign": {"agree": 3, "disagree": 0}, "on_each_pair's_order": {"agree": 2, "disagree": 0, "too_close_to_tell": 1}, "mean_difference": -0.0267, "mean_absolute_difference_as_percent_of_the_mean_size": 6.9, "mean_absolute_difference_in_changes_between_members_as_percent_of_their_mean_size": 56.5}, "ωB97M-V against r²SCAN+rVV10": {"on_each_member's_sign": {"agree": 3, "disagree": 0}, "on_each_pair's_order": {"agree": 2, "disagree": 0, "too_close_to_tell": 1}, "mean_difference": -0.11, "mean_absolute_difference_as_percent_of_the_mean_size": 14.2, "mean_absolute_difference_in_changes_between_members_as_percent_of_their_mean_size": 13.0}}}]}